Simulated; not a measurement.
{"formula": "Fr2SiP2", "space_group": "Ibam", "property": "electric field gradients and quadrupole couplings", "method": {"name": "r²SCAN+rVV10", "program": "dft", "known_error": "In our tests on 74 crystals, 83 quadrupole couplings of various elements lay typically 10% from the measured ones, and within 25% four times in five, though small ones can be far off."}, "notes": ["The gradients are for atoms at rest. Vzz is the tensor's principal value of largest size.", "We haven't compared a gradient at Fr with measurement, so the known error doesn't cover it.", "The values leave out spin–orbit coupling.", "The remaining notes are on the crystal's structure and ground state.", "Nearly all the compounds of Fr from which the hull is built are copies of like elements' compounds, so a missing competing phase is likelier than usual.", "The gap in r²SCAN+rVV10 is typically 20 to 30% too narrow, by our tests."], "caution": "Some of these results are doubtful; see the notes after them.", "values": {"sites": {"Fr": {"Vzz_1e21_V_per_m2": -15.0, "asymmetry": 0.39, "Vzz_axis": "towards a neighbouring P"}, "Si": {"Vzz_1e21_V_per_m2": -0.65, "asymmetry": 0.41}, "P": {"Vzz_1e21_V_per_m2": 6.42, "asymmetry": 0.81}}}, "structure": {"cell": {"a": 7.574, "b": 14.443, "c": 6.204}, "sites": [["Fr", "8j", 0.1664, 0.3492, 0], ["Si", "4a", 0, 0, 0.25], ["P", "8j", 0.1505, 0.0849, 0]], "relaxed_in": "r²SCAN+rVV10", "starting_structure": "a guess, made by putting other elements into another crystal's structure, with its cell estimated from like compounds, by learned potentials and a fit to DFT's volumes"}, "ground_state": {"method": "r²SCAN+rVV10", "program": "dft", "energy_above_hull_meV_per_atom": 0, "magnetic_order": "none"}, "notes_on_the_results": {"notes": ["Where the asymmetry is near 1, Vzz's sign and axis say little."]}, "run_times": {"this_property": ["r²SCAN+rVV10 single point with electric field gradients (10 atoms, 120 k-points): 45 s on 4 vCPUs (Intel Xeon)."]}}